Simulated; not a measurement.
{"material": "amorphous Si₅₃Mg₃₂Al₁₅ oxide", "family": "silicate, aluminate and oxynitride glasses", "design": {"Al": 15, "Mg": 32, "Sr": 0, "La": 0, "Y": 0, "Sc": 0, "Ta": 0, "Ti": 0, "nitrogen": 0}, "nominal_atomic_percent": {"Si": 20.34, "Mg": 12.28, "Al": 5.76, "O": 61.61}, "method": "One small cell of this glass, which a learned potential quenched from the melt. r²SCAN in the DFT code relaxed the atoms without spin, in a cell whose volume the potential had set, and HSE06 was run on the result. A gap lies between a cell's highest filled and lowest empty levels at Γ, so tail and defect states count. The formation energy is from the elements' crystals and O₂ and N₂ molecules, with no correction. The quench is many orders of magnitude faster than any real melt's, and the glass has no hydrogen or pores, so a deposited film may be denser or lighter. This composition may crystallise or unmix when it is really melted.", "check_against_measurements": "None of these values has been checked against measurements.", "atoms_in_the_cell": {"Al": 4, "Mg": 10, "O": 50, "Si": 17}, "shows_crystalline_order": false, "formation_energy_ev_per_atom": -2.94, "r2scan_gap_ev": 4.475, "hse06_gap_ev": 5.577, "relaxation": {"converged": true, "steps": 6, "energy_change_ev": -0.075, "largest_force_left_ev_per_angstrom": 0.04}, "structure_from_the_learned_potential": {"cubic_cell_side_angstrom": 10.236, "positions_angstrom": {"Al": [[1.727, 3.789, 1.868], [2.811, 2.142, 4.299], [6.468, 3.521, 3.527], [4.558, 5.698, 3.782]], "Mg": [[8.372, 10.127, 2.393], [6.147, 6.822, 8.604], [4.819, 9.727, 3.465], [5.83, 0.099, 8.656], [3.965, 2.029, 1.131], [2.935, 10.186, 8.622], [0.84, 8.329, 6.431], [5.307, 4.583, 6.619], [7.51, 6.515, 2.602], [9.072, 3.552, 1.681]], "O": [[1.445, 5.062, 6.101], [5.82, 6.988, 3.972], [4.007, 0.069, 1.786], [6.703, 10.099, 3.621], [5.284, 6.571, 6.688], [5.845, 1.587, 9.943], [2.473, 9.338, 6.794], [7.448, 0.156, 6.284], [3.157, 3.095, 5.757], [6.895, 8.701, 8.231], [4.325, 7.81, 1.577], [10.072, 1.378, 9.211], [6.556, 6.659, 0.736], [4.83, 8.849, 5.419], [0.532, 6.936, 4.736], [3.081, 6.287, 4.447], [10.188, 7.44, 0.251], [4.607, 5.332, 2.098], [1.139, 1.705, 4.374], [6.731, 4.875, 8.104], [0.267, 4.89, 1.067], [7.689, 3.574, 0.025], [1.261, 4.672, 3.382], [1.609, 5.847, 9.222], [1.185, 8.182, 2.521], [9.148, 5.442, 9.115], [4.297, 6.056, 9.759], [0.123, 10.057, 1.027], [7.792, 4.532, 2.895], [0.367, 9.393, 4.748], [2.998, 2.762, 2.692], [4.435, 0.562, 7.343], [5.843, 2.786, 1.973], [8.092, 1.54, 1.41], [8.854, 8.12, 3.003], [3.643, 0.597, 4.704], [10.037, 1.148, 6.553], [9.433, 8.693, 7.241], [2.29, 1.134, 10.088], [5.374, 4.412, 4.615], [7.385, 7.872, 5.794], [4.477, 9.276, 9.556], [2.846, 3.974, 0.381], [2.257, 8.728, 0.223], [3.396, 4.454, 7.927], [8.899, 0.877, 4.157], [0.546, 2.44, 1.395], [8.775, 3.159, 7.828], [1.228, 3.002, 7.713], [6.798, 2.296, 4.76]], "Si": [[0.071, 8.123, 3.7], [0.182, 5.874, 10.044], [7.342, 0.806, 4.78], [4.998, 6.424, 1.007], [3.015, 5.046, 9.438], [0.748, 1.241, 0.33], [6.833, 2.293, 0.748], [1.619, 5.655, 4.576], [0.057, 0.78, 4.998], [2.268, 3.869, 6.83], [0.839, 8.57, 0.98], [10.068, 2.177, 7.808], [7.9, 8.917, 6.966], [8.045, 4.269, 8.793], [3.796, 9.102, 0.75], [3.818, 9.987, 6.103], [5.828, 7.528, 5.525]]}}, "structure_relaxed_by_dft": {"cubic_cell_side_angstrom": 10.236, "positions_angstrom": {"Al": [[1.73, 3.771, 1.868], [2.765, 2.126, 4.289], [6.462, 3.534, 3.534], [4.574, 5.719, 3.781]], "Mg": [[8.31, 10.115, 2.42], [6.19, 6.839, 8.628], [4.777, 9.719, 3.487], [5.843, 0.114, 8.649], [3.986, 2.005, 1.128], [2.958, 10.167, 8.628], [0.836, 8.312, 6.416], [5.39, 4.619, 6.63], [7.485, 6.491, 2.623], [9.075, 3.546, 1.715]], "O": [[1.474, 5.119, 6.103], [5.832, 7.002, 3.975], [4.016, 0.047, 1.789], [6.66, 10.101, 3.644], [5.329, 6.591, 6.698], [5.83, 1.592, 9.951], [2.464, 9.32, 6.808], [7.436, 0.176, 6.31], [3.099, 3.09, 5.734], [6.916, 8.713, 8.229], [4.313, 7.777, 1.57], [10.092, 1.382, 9.191], [6.563, 6.686, 0.704], [4.826, 8.855, 5.434], [0.523, 6.946, 4.712], [3.079, 6.314, 4.395], [10.195, 7.444, 0.231], [4.687, 5.318, 2.107], [1.092, 1.712, 4.337], [6.744, 4.886, 8.139], [0.275, 4.898, 1.082], [7.698, 3.566, 0.053], [1.284, 4.634, 3.405], [1.623, 5.853, 9.237], [1.18, 8.176, 2.5], [9.166, 5.422, 9.115], [4.314, 6.03, 9.756], [0.153, 10.054, 0.992], [7.79, 4.535, 2.908], [0.374, 9.4, 4.738], [2.989, 2.724, 2.68], [4.432, 0.56, 7.339], [5.831, 2.773, 1.99], [8.061, 1.524, 1.438], [8.848, 8.14, 3.001], [3.593, 0.582, 4.716], [10.032, 1.158, 6.543], [9.443, 8.688, 7.255], [2.313, 1.136, 10.072], [5.373, 4.434, 4.632], [7.407, 7.908, 5.775], [4.497, 9.271, 9.558], [2.847, 3.963, 0.383], [2.275, 8.715, 0.204], [3.394, 4.442, 7.918], [8.864, 0.858, 4.165], [0.543, 2.434, 1.38], [8.737, 3.138, 7.837], [1.18, 3.057, 7.69], [6.777, 2.295, 4.764]], "Si": [[0.072, 8.141, 3.682], [0.189, 5.871, 10.05], [7.311, 0.807, 4.798], [5.012, 6.405, 0.997], [3.022, 5.03, 9.436], [0.772, 1.246, 0.308], [6.814, 2.291, 0.77], [1.621, 5.666, 4.558], [0.029, 0.784, 4.984], [2.255, 3.888, 6.818], [0.857, 8.573, 0.957], [10.05, 2.189, 7.795], [7.914, 8.926, 6.962], [8.048, 4.253, 8.824], [3.812, 9.081, 0.746], [3.801, 9.98, 6.113], [5.851, 7.552, 5.524]]}}, "run_times": ["a learned potential's quench at 7 K/ps in LAMMPS, 4 melts to a run, 4 runs (399 to 401 atoms): 3,606 to 3,972 s each on 4 vCPUs (AMD EPYC).", "a learned potential's quench of 6 small cells in LAMMPS (78 atoms): 315 s on 4 vCPUs (AMD EPYC).", "r²SCAN relaxation, 6 runs (78 to 81 atoms): 30 to 50 s each on 16 vCPUs (Intel Xeon).", "r²SCAN single point, 6 runs (78 to 81 atoms): 8 to 13 s each on 16 vCPUs (Intel Xeon).", "HSE06 single point, 6 runs (78 to 81 atoms): 18 to 32 s each on 16 vCPUs (Intel Xeon)."]}